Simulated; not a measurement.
{"material": "P4/mbm Nb₃B₂(100) on I4₁/amd HfSiO₄(100)", "family": "metals on semiconductors and insulators", "design": {"substrate": "HfSiO4", "film": "Nb3B2", "fit": 1}, "method": "One abrupt interface between two stoichiometric slabs in vacuum, at 0 K, with the film strained to the substrate. Indices are on the axes of each space group's standard setting. Each crystal was relaxed beforehand in r²SCAN+rVV10 in VASP. The learned potential PET-MAD ranked its faces and endings, and with D3 chose the arrangement, and but for magnetic metals and some other magnets set the film's thinning and inner displacements and each slab's far face, which DFT holds as they are. r²SCAN+rVV10 in our DFT code (PAW, 480 eV, dipole correction) relaxed up to 6 Å on each side of the interface, and the same atoms of each slab alone, for up to three pairs of endings. The values are those of the pair with the highest work of separation less the cost of its two cuts, which is the potential's less what the bare slabs gain in DFT. Band edges are those of the unstrained bulk crystals in HSE06, plus any spin–orbit shift from r²SCAN in VASP, lined up by the atoms' potentials in each slab's middle, and followed to the interface along any field there.", "check_against_measurements": {"summary": "The barriers were compared with published measurements on 249 pairs, whatever face was measured and with a pair's two barriers related by its measured gap, and were 0.45 eV off for electrons and 0.53 for holes (root mean square), with the largest misses on wide gaps. Their differences between two substrates under one metal beat predicting none, though for electrons only narrowly without the gaps of over 5 eV, but those between two metals on one substrate didn't: they were 0.44 eV off against 0.38, though 70% of those measured at 0.2 eV or more had the right sign. The works were compared with those of 62 pairs, mostly from liquid drops on ceramics or glass and then raised by 28% (the median by which the solid metals' calculated surface energies exceed their liquids' measured surface tensions), and were 0.76 J/m² too high on average, most of all on nitrides, SiC and diamond, and their differences were worse than predicting none (1.04 against 0.54 J/m²). The dipole is unchecked. Where two metals' barriers were calculated to differ by 0.65 eV or more, the measured difference was typically a third of that, so a ranking of metals is the calculation's, and may not hold in real contacts. The 25 electron barriers that were calculated at 0.6 eV or less, with 1.5 eV or more for holes, were 0.5 eV too low on average. About a fifth of the library was added after this comparison: most of its magnets, ordered alloys and semimetals, every crystal of over 24 atoms, and those with Pr, Nd or a noble gas. Eleven electron barriers with those metals, seven of them Cr's, were then 0.77 eV off, or 0.43 without Cr on BN, which was 2.2 eV too low. Three more were stopped unfinished.", "properties": {"electron barrier": {"bar": "missed, with an error in a change of substrate of 0.63 eV, against a bar of 0.40 and 1.31 for predicting no change", "least_change_taken_as_resolved": "0.65 eV"}, "hole barrier": {"bar": "missed, with an error in a change of substrate of 0.80 eV, against a bar of 0.40 and 1.71 for predicting no change", "least_change_taken_as_resolved": "0.8 eV"}}, "failed": {"a barrier's change between two metals on one substrate": "an error of 0.44 eV, against a bar of 0.40 and 0.38 for predicting no change", "work of separation": "an error in a change of 1.04 J/m², against a bar of 0.45 and 0.54 for predicting no change"}}, "known_limit": "Against measurements of liquid metals on crystals with a gap, this method's works of separation did worse than predicting no change. They are those of ideal, clean faces, and can be many times the measured ones, above all on diamond, SiC and nitrides.", "warnings": ["Nothing tests how far the two crystals would react in time, or whether this interface could be grown. Other faces, endings or oxygen contents can give very different values."], "substrate": {"formula": "HfSiO4", "space_group": "I4_1/amd", "lattice_lengths_A": [6.557, 6.557, 5.963], "face": "(100)", "cells_in_the_ending": 1, "outer_planes_before_relaxing": "O₂, Hf₂Si₂O₄ at 1.2 Å, O₂ at 2.4 Å", "on_the_relaxed_bare_face": "each element's outermost atom lies at a depth of 0.0 Å for O, 1.1 Å for Si and 1.2 Å for Hf", "hse06_gap_eV": 7.29, "r2scan_rvv10_gap_without_spin_orbit_coupling_eV": 6.06, "spin_orbit_coupling_included": true, "bare_ionisation_energy_eV": 9.15, "bare_electron_affinity_eV": 1.86}, "film": {"formula": "Nb3B2", "space_group": "P4/mbm", "lattice_lengths_A": [6.195, 6.195, 3.289], "face": "(100)", "cells_in_the_ending": 1, "outer_planes_before_relaxing": "Nb, B at 0.5 Å, Nb at 1.1 Å, B at 1.8 Å", "on_the_relaxed_bare_face": "each element's outermost atom lies at a depth of 0.0 Å for Nb and 0.5 Å for B", "note": "The lattice lengths are the unstrained crystal's, and the bare levels the strained film's.", "bare_work_function_eV": 3.92}, "fit": "2 cells of Nb₃B₂(100) on 1 of HfSiO₄(100), with [010] along [001], in 39.1 Å² and 112 atoms; the film is strained by −0.3% and −3.8% in the plane and +1.0% along its normal", "values": {"electron_barrier_eV": 2.01, "hole_barrier_eV": 5.28, "work_of_separation_J_per_m2": 2.01, "shortest_distance_across_A": 2.2, "interface_dipole_eV": 0.04}, "standard_errors": {}, "definitions": {"electron_barrier_eV": "The substrate's conduction edge less the Fermi level.", "hole_barrier_eV": "The Fermi level less the substrate's valence edge.", "work_of_separation_J_per_m2": "The energy to part the interface into two relaxed slabs, with the film still strained.", "shortest_distance_across_A": "The shortest distance between an atom of the substrate and one of the film.", "interface_dipole_eV": "How far joining raises the film's levels against the substrate's, from where a common vacuum level puts them."}, "search": ["the learned potential PET-MAD, with D3's dispersion, relaxed 30 placings of 3 pairs of endings, and has a work of separation of 2.27 J/m² for this one", "HfSiO₄ ends, before relaxing and in one cell of its face, in O₂, Hf₂Si₂O₄ at 1.2 Å, O₂ at 2.4 Å", "Nb₃B₂ ends, before relaxing and in one cell of its face, in Nb, B at 0.5 Å, Nb at 1.1 Å, B at 1.8 Å"], "other_endings": ["in the same DFT with Nb₃B₂ ending in B, Nb at 0.5 Å, Nb at 1.3 Å, B at 1.8 Å, which ranks 0.41 J/m² behind: electron barrier 2.69 eV, hole barrier 4.60 eV, dipole −0.04 eV and work of separation 1.98 J/m², with a bare work function of 4.51 eV for Nb₃B₂ and Nb–O nearest across (its joined cell's furthest atom, of B, moved 0.27 Å)", "in the same DFT with Nb₃B₂ ending in Nb, B at 0.7 Å, Nb at 1.1 Å, Nb at 2.0 Å, which ranks 0.64 J/m² behind: electron barrier 3.42 eV, hole barrier 3.87 eV, dipole −1.82 eV and work of separation 1.77 J/m², with a bare work function of 3.46 eV for Nb₃B₂ and Nb–O nearest across (its joined cell's furthest atom, of Hf, moved 1.15 Å)"], "bonding": "shortest distance across 2.20 Å (Nb–O, the film's atom first); contacts within 1.17 times their covalent radii and 0.7 Å of both atoms' shortest: Nb–O 20.5 per nm² at 2.20–2.59 Å, B–Hf 5.1 per nm² at 2.67–2.76 Å", "structure": {"cell_A": [[5.963, 0.0, 0.0], [0.0, 6.557, 0.0], [0.0, 0.0, 44.8]], "symbols": "O O Hf Hf Si Si O O O O O O O O Hf Hf Si Si O O O O O O O O Hf Hf Si Si O O O O O O O O Hf Hf Si Si O O O O O O O O Hf Hf Si Si O O O O O O O O Hf Hf Si Si O O O O O O Nb B Nb B Nb Nb B Nb B Nb Nb B Nb B Nb Nb B Nb B Nb Nb B Nb B Nb Nb B Nb B Nb Nb B Nb B Nb Nb B Nb B Nb", "substrate_atoms": 72, "positions_from_the_learned_potential_A": [[4.72, 3.28, 6.77], [5.71, 0.0, 6.77], [1.42, 6.56, 8.0], [3.05, 3.28, 8.0], [5.93, 3.28, 7.82], [4.51, 6.55, 7.82], [1.11, 2.09, 7.82], [3.36, 1.18, 7.82], [1.11, 4.46, 7.82], [3.36, 5.37, 7.82], [5.49, 6.56, 9.17], [4.95, 3.28, 9.17], [1.88, 6.56, 10.02], [2.59, 3.28, 10.02], [4.49, 3.28, 11.22], [5.94, 6.56, 11.22], [2.97, 6.56, 11.23], [1.5, 3.28, 11.23], [4.04, 5.34, 11.24], [0.43, 4.49, 11.24], [4.04, 1.21, 11.24], [0.43, 2.06, 11.24], [2.57, 3.28, 12.45], [1.9, 6.56, 12.45], [4.89, 3.28, 13.3], [5.55, 6.56, 13.3], [1.49, 6.56, 14.51], [2.98, 3.28, 14.51], [0.0, 3.28, 14.51], [4.47, 6.56, 14.51], [1.08, 2.07, 14.51], [3.4, 1.21, 14.51], [1.08, 4.49, 14.51], [3.4, 5.34, 14.51], [5.55, 0.0, 15.73], [4.89, 3.28, 15.73], [1.9, 6.56, 16.58], [2.57, 3.28, 16.58], [4.47, 3.28, 17.79], [0.0, 6.56, 17.79], [2.98, 6.56, 17.79], [1.49, 3.28, 17.79], [4.06, 5.34, 17.79], [0.41, 4.49, 17.79], [4.06, 1.21, 17.79], [0.41, 2.07, 17.79], [2.57, 3.28, 19.0], [1.9, 6.56, 19.0], [4.89, 3.28, 19.86], [5.55, 6.56, 19.86], [1.48, 0.0, 21.01], [2.98, 3.28, 21.01], [5.95, 3.28, 21.08], [4.46, 6.56, 21.04], [1.06, 2.07, 21.09], [3.39, 1.21, 21.08], [1.06, 4.49, 21.09], [3.39, 5.34, 21.08], [5.51, 0.0, 22.27], [4.94, 3.28, 22.36], [1.86, 0.0, 23.14], [2.57, 3.28, 23.1], [4.48, 3.28, 24.47], [5.89, 0.0, 24.28], [2.98, 0.0, 24.3], [1.51, 3.28, 24.27], [4.04, 5.34, 24.3], [0.44, 4.51, 24.42], [4.04, 1.23, 24.3], [0.44, 2.05, 24.42], [2.53, 3.28, 25.52], [1.96, 0.01, 25.58], [3.79, 1.64, 38.03], [2.33, 0.0, 37.52], [5.89, 0.0, 37.23], [3.61, 0.0, 36.34], [1.83, 1.64, 35.91], [4.81, 1.64, 35.06], [0.55, 0.01, 34.6], [2.9, 0.0, 33.94], [5.24, 0.0, 33.3], [0.99, 1.64, 32.84], [3.97, 1.64, 31.94], [2.26, 0.01, 31.49], [5.88, 0.0, 30.84], [3.52, 0.01, 30.17], [1.82, 1.64, 29.74], [4.8, 1.64, 28.86], [0.61, 0.0, 28.4], [2.93, 0.0, 27.65], [5.3, 0.0, 27.16], [0.88, 1.66, 26.76], [3.79, 4.92, 38.03], [2.33, 3.28, 37.52], [5.89, 3.28, 37.23], [3.61, 3.28, 36.34], [1.83, 4.92, 35.91], [4.81, 4.92, 35.06], [0.55, 3.28, 34.6], [2.9, 3.28, 33.94], [5.24, 3.28, 33.3], [0.99, 4.92, 32.84], [3.97, 4.92, 31.94], [2.26, 3.28, 31.49], [5.88, 3.28, 30.84], [3.52, 3.28, 30.18], [1.82, 4.92, 29.74], [4.8, 4.93, 28.86], [0.58, 3.28, 28.41], [2.93, 3.28, 27.66], [5.25, 3.28, 27.17], [0.88, 4.91, 26.76]], "relaxed_positions_A": [[4.72, 3.28, 6.77], [5.71, 0.0, 6.77], [1.42, 6.56, 8.0], [3.05, 3.28, 8.0], [5.93, 3.28, 7.82], [4.51, 6.55, 7.82], [1.11, 2.09, 7.82], [3.36, 1.18, 7.82], [1.11, 4.46, 7.82], [3.36, 5.37, 7.82], [5.49, 6.56, 9.17], [4.95, 3.28, 9.17], [1.88, 6.56, 10.02], [2.59, 3.28, 10.02], [4.49, 3.28, 11.22], [5.94, 6.56, 11.22], [2.97, 6.56, 11.23], [1.5, 3.28, 11.23], [4.04, 5.34, 11.24], [0.43, 4.49, 11.24], [4.04, 1.21, 11.24], [0.43, 2.06, 11.24], [2.57, 3.28, 12.45], [1.9, 6.56, 12.45], [4.89, 3.28, 13.3], [5.55, 6.56, 13.3], [1.49, 6.56, 14.51], [2.98, 3.28, 14.51], [0.0, 3.28, 14.51], [4.47, 6.56, 14.51], [1.08, 2.07, 14.51], [3.4, 1.21, 14.51], [1.08, 4.49, 14.51], [3.4, 5.34, 14.51], [5.55, 0.0, 15.73], [4.89, 3.28, 15.73], [1.9, 6.56, 16.58], [2.57, 3.28, 16.58], [4.47, 3.28, 17.79], [0.0, 6.56, 17.79], [2.98, 6.56, 17.79], [1.49, 3.28, 17.79], [4.06, 5.34, 17.79], [0.41, 4.49, 17.79], [4.06, 1.21, 17.79], [0.41, 2.07, 17.79], [2.57, 3.28, 19.0], [1.9, 6.56, 19.0], [4.89, 3.28, 19.86], [5.55, 6.56, 19.86], [1.48, 0.0, 21.06], [3.0, 3.28, 21.05], [5.95, 3.28, 21.09], [4.46, 6.56, 21.06], [1.07, 2.06, 21.06], [3.39, 1.21, 21.06], [1.07, 4.49, 21.06], [3.39, 5.34, 21.06], [5.53, 0.0, 22.28], [4.92, 3.28, 22.34], [1.87, 0.0, 23.14], [2.55, 3.28, 23.08], [4.48, 3.28, 24.55], [5.88, 0.0, 24.38], [2.98, 0.0, 24.3], [1.49, 3.28, 24.24], [4.03, 5.33, 24.31], [0.43, 4.51, 24.41], [4.03, 1.23, 24.31], [0.43, 2.05, 24.41], [2.5, 3.28, 25.51], [1.95, 0.0, 25.56], [3.8, 1.64, 38.04], [2.34, 0.0, 37.53], [5.9, -0.0, 37.23], [3.62, 0.0, 36.35], [1.84, 1.64, 35.91], [4.82, 1.64, 35.07], [0.56, 0.0, 34.61], [2.91, 0.0, 33.95], [5.25, 0.0, 33.3], [1.0, 1.64, 32.85], [3.98, 1.64, 31.95], [2.26, 0.0, 31.48], [5.88, 0.0, 30.84], [3.53, 0.0, 30.17], [1.85, 1.64, 29.74], [4.8, 1.63, 28.83], [0.61, 0.0, 28.39], [2.94, 0.0, 27.67], [5.32, 0.0, 27.08], [0.93, 1.66, 26.78], [3.8, 4.92, 38.04], [2.34, 3.28, 37.53], [5.9, 3.28, 37.23], [3.62, 3.28, 36.35], [1.84, 4.92, 35.91], [4.82, 4.92, 35.07], [0.56, 3.28, 34.61], [2.91, 3.28, 33.95], [5.25, 3.28, 33.3], [1.0, 4.92, 32.85], [3.98, 4.92, 31.95], [2.27, 3.28, 31.49], [5.88, 3.28, 30.84], [3.53, 3.28, 30.17], [1.85, 4.92, 29.74], [4.8, 4.93, 28.83], [0.57, 3.28, 28.43], [2.95, 3.28, 27.67], [5.27, 3.28, 27.1], [0.93, 4.9, 26.78]], "largest_force_eV_per_A": 0.019}, "run_times": ["structure search with the learned potential PET-MAD and D3 (112 atoms): 379 s on 16 vCPUs (AMD EPYC).", "r²SCAN+rVV10 potentials and edges of a bulk crystal in our DFT code (12 atoms): 7 s on 16 vCPUs (AMD EPYC).", "HSE06 band edges of a bulk crystal in our DFT code (12 atoms): 29 s on 16 vCPUs (Intel Xeon).", "r²SCAN+rVV10 relaxation of a slab in our DFT code, 7 runs (40 to 112 atoms): 41 to 1,245 s each on 16 vCPUs (AMD EPYC, Intel Xeon).", "r²SCAN+rVV10 single point of a slab in our DFT code, 7 runs (40 to 112 atoms): 27 to 418 s each on 16 vCPUs (AMD EPYC, Intel Xeon)."]}